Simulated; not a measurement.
{"series": "Thermal ALD from Ni(CH2CHCH2)Cp and Al(CH3)2Cl and then H2", "what_changes": "the film or its face", "about": "These values are gathered from the members' own records, and the series may have further members that aren't given here. A pair of members is compared in the methods that have both. The methods disagree on it if two put it in opposite orders, each by more than any stated margin, and it's otherwise too close to tell if one is within that margin. Signs are counted likewise. A percentage is null where the mean size is within the margin. Agreement between methods doesn't show that they're right.", "quantities": [{"quantity": "the lowest temperature at which the precursor by itself goes on depositing its metal, or a carbide, nitride, oxide or phosphide of it, in K", "methods_and_checks": ["Our own mean-field simulations of thermal ALD on one face of the film, every 25 °C from 50 to 650 °C, with rate constants from plane-wave DFT: rev-vdW-DF2's structures and vibrations, and each functional's single points. Doses are 10 Pa of the precursor for 2 s and 100 Pa of each co-reactant for 10 s. optB88-vdW is close kin to rev-vdW-DF2, and RPBE has no dispersion, which can give a molecule a false barrier to landing. The model has only the film's own surface and buries free carbon only where a quantity says so, so it can miss the decomposition that ends a real window. It assumes that by-products never return, so that an uphill cycle can run, that a dose of Si or B limits itself, and that just one layer of a compound film can react in a cycle, and mixes freely. It also assumes that H and a co-reactant's own species don't crowd the precursor's, though in DFT's layers they do. Many windows rest on that, so a note gives rev-vdW-DF2's value with shared crowding where it differs. Each cycle has its own list of steps, whose choice can change a carbon-bearing precursor's growth hundreds of times, and decide whether there is any. A full layer can jam, since a step's products need their whole size in it, which can give a false lack of growth. Growth can be very sensitive to those sizes: making one residue 7% smaller cut one cycle's a hundredfold, and giving fragments that differ only in H their own sizes, in place of one, moved some onsets by over 200 K, in several functionals alike. Growth counts as the film's where it's near its composition, the precursor doesn't go on depositing with its residues, and no one foreign solid stays favoured, with over one atom a nm² of its foreign elements on the face, through all the doses (in unlimited growth, the precursor's) of the last cycle, or of most of the last ones where they swing. One usually is after some dose, so a real film may be impure. Growth doesn't count as self-limited where a longer dose of the precursor, or of a co-reactant with Al or Zn, was found to raise the deposit steeply, to several layers. All four functionals put every checked deposition from a halide, a carbonyl or RuO4 too far uphill, by about half of its enthalpy's mean size, so a lack of growth, or etching, may be false even where they agree. This model missed our pass mark against published processes (70% of each outcome right, and temperatures within 50 K, better than guessing their median and 75% in order). So did an earlier version, whose cases guided its changes. It ran at its own doses, on flat faces, and is fitted to no case, but wasn't built blind to any. Growth counted, self-limited or not, at any temperature that the paper tried, unless one foreign solid stayed favoured. The figures are rev-vdW-DF2's. Its new cases are too few for a pass. Of 6 processes that grew the metal, it grew it in 3, but all of those are just old cases with one more dose. In 6 that grew an oxide or a nitride, it grew no metal, but nothing else either. For 7 precursors, its temperatures of decomposition were a mean 219 K from the published ones (42% of the absolute temperature; +162 K with its sign), or 120 K (23%; +40 K) if their carbon can become graphite, against 85 K for guessing their median. Many of the published ones are only upper bounds, and one is disputed. On the old cases, which are no test of the changes, it grew the metal in 19 of the 24 that did (RPBE in 4, and rev-vdW-DF2 in 2 if every adsorbate crowds every other), and wrongly in 3 of the 11 that didn't. It was off by 78 K (16%; +58 K) in 18 lowest reported temperatures of growth, against 47 K for guessing, and by 267 K (50%; +255 K) in 8 of decomposition, or 126 K (24%; +37 K) with graphite, against 86 K. Temperatures outside 50 to 650 °C count as those ends, and without graphite 9 of the 15 precursors didn't decompose below 650 °C. Most of the processes that grew the metal burn the ligands of Ru, Rh or Ir, and none confirms the model's growth from a chloride, or of a silicide or an aluminide. The model also missed our pass mark on published processes for Co, Cu, Ni, Pt, W and four nitrides, with no silicide or aluminide among them. They were listed beforehand, but the model was then changed after runs on closely related cycles, and a few weren't calculated. In rev-vdW-DF2 it grew the metal in 13 of 15 that did (7 if every adsorbate crowds every other, and 4 in RPBE), though two of those were only a Cu precursor's own decomposition. The count stayed at 13 until more of nitrogen's steps were added, which made it 14, but that came after these results had been seen, so the gain is no test. It grew the metal in just 2 of 12 more that had been set aside as poorer tests. It grew a conducting nitride in 2 of 10 that did, and only from 450 °C. Of 28 that gave an oxide, another nitride or nothing, it wrongly grew the conductor in 11 (4 with that crowding), and nothing in 14. With O₂ or O₃ as the only co-reactant, all 12 processes of Co, Cu, Ni and W really gave oxides, but it gave the metal in 7. It was off by a mean 122 K (23% of the absolute temperature; +89 K with its sign) in 11 lowest reported temperatures of growth, most of all on the nitrides, against 79 K for guessing their median. In 11 temperatures of decomposition, many only bounds and none on Cu or Ni, it was off by 264 K (51%; +264 K), or 135 K (26%; +84 K) with graphite, against 66 K. Those figures count as 650 °C the 2 that didn't grow below that, and the 7 that didn't decompose (1 with graphite)."], "members": [{"member": "NiAl(100)", "note": "Any metal from the precursor by itself grows at this compound face's rates, though it would soon cover the face, so such growth may be false. As the precursor lands, a ligand already lets go of much of its hold on the metal, so its binding includes that, and its first barriers aren't those of the whole molecule. Whether a search finds such a form is partly chance, and can make similar precursors' binding differ by over 2 eV. The precursor's carbon has no sink in the model's main runs, so any that stays shuts the face, and limits the growth by assumption. A lack of deposition by the precursor alone, or a window's upper end, is therefore no sign that it's stable. In the other limit, if its carbon can also become graphite with no barrier, which may be too easy, the precursor alone first goes on depositing at 450 °C in rev-vdW-DF2. Only bare C atoms and chains become graphite, so any other fragments can jam the face, and delay that by over 100 K. Near or below the simulated amounts of C*, DFT's layers rebuild the face or react, so their saturation is unsure, and a real face may go on reacting.", "rev-vdW-DF2": 773.0, "optB88-vdW": 798.0}, {"member": "NiAl(110)", "note": "No temperature can be given in rev-vdW-DF2, r²SCAN+rVV10, optB88-vdW and RPBE. The precursor's carbon has no sink in the model's main runs, so any that stays shuts the face, and limits the growth by assumption. A lack of deposition by the precursor alone, or a window's upper end, is therefore no sign that it's stable. In the other limit, if its carbon can also become graphite with no barrier, which may be too easy, the precursor alone first goes on depositing at 400 °C in rev-vdW-DF2. Only bare C atoms and chains become graphite, so any other fragments can jam the face, and delay that by over 100 K."}, {"member": "Ni₂Al₃(10-11)", "note": "No temperature can be given in RPBE. Any metal from the precursor by itself grows at this compound face's rates, though it would soon cover the face, so such growth may be false. The precursor's carbon has no sink in the model's main runs, so any that stays shuts the face, and limits the growth by assumption. A lack of deposition by the precursor alone, or a window's upper end, is therefore no sign that it's stable. Only bare C atoms and chains become graphite, so any other fragments can jam the face, and delay that by over 100 K."}]}, {"quantity": "the lowest temperature at which one dose of the precursor by itself leaves a C atom a nm² in broken ligands, in K", "methods_and_checks": ["Our own mean-field simulations of thermal ALD on one face of the film, every 25 °C from 50 to 650 °C, with rate constants from plane-wave DFT: rev-vdW-DF2's structures and vibrations, and each functional's single points. Doses are 10 Pa of the precursor for 2 s and 100 Pa of each co-reactant for 10 s. optB88-vdW is close kin to rev-vdW-DF2, and RPBE has no dispersion, which can give a molecule a false barrier to landing. The model has only the film's own surface and buries free carbon only where a quantity says so, so it can miss the decomposition that ends a real window. It assumes that by-products never return, so that an uphill cycle can run, that a dose of Si or B limits itself, and that just one layer of a compound film can react in a cycle, and mixes freely. It also assumes that H and a co-reactant's own species don't crowd the precursor's, though in DFT's layers they do. Many windows rest on that, so a note gives rev-vdW-DF2's value with shared crowding where it differs. Each cycle has its own list of steps, whose choice can change a carbon-bearing precursor's growth hundreds of times, and decide whether there is any. A full layer can jam, since a step's products need their whole size in it, which can give a false lack of growth. Growth can be very sensitive to those sizes: making one residue 7% smaller cut one cycle's a hundredfold, and giving fragments that differ only in H their own sizes, in place of one, moved some onsets by over 200 K, in several functionals alike. Growth counts as the film's where it's near its composition, the precursor doesn't go on depositing with its residues, and no one foreign solid stays favoured, with over one atom a nm² of its foreign elements on the face, through all the doses (in unlimited growth, the precursor's) of the last cycle, or of most of the last ones where they swing. One usually is after some dose, so a real film may be impure. Growth doesn't count as self-limited where a longer dose of the precursor, or of a co-reactant with Al or Zn, was found to raise the deposit steeply, to several layers. All four functionals put every checked deposition from a halide, a carbonyl or RuO4 too far uphill, by about half of its enthalpy's mean size, so a lack of growth, or etching, may be false even where they agree. This model missed our pass mark against published processes (70% of each outcome right, and temperatures within 50 K, better than guessing their median and 75% in order). So did an earlier version, whose cases guided its changes. It ran at its own doses, on flat faces, and is fitted to no case, but wasn't built blind to any. Growth counted, self-limited or not, at any temperature that the paper tried, unless one foreign solid stayed favoured. The figures are rev-vdW-DF2's. Its new cases are too few for a pass. Of 6 processes that grew the metal, it grew it in 3, but all of those are just old cases with one more dose. In 6 that grew an oxide or a nitride, it grew no metal, but nothing else either. For 7 precursors, its temperatures of decomposition were a mean 219 K from the published ones (42% of the absolute temperature; +162 K with its sign), or 120 K (23%; +40 K) if their carbon can become graphite, against 85 K for guessing their median. Many of the published ones are only upper bounds, and one is disputed. On the old cases, which are no test of the changes, it grew the metal in 19 of the 24 that did (RPBE in 4, and rev-vdW-DF2 in 2 if every adsorbate crowds every other), and wrongly in 3 of the 11 that didn't. It was off by 78 K (16%; +58 K) in 18 lowest reported temperatures of growth, against 47 K for guessing, and by 267 K (50%; +255 K) in 8 of decomposition, or 126 K (24%; +37 K) with graphite, against 86 K. Temperatures outside 50 to 650 °C count as those ends, and without graphite 9 of the 15 precursors didn't decompose below 650 °C. Most of the processes that grew the metal burn the ligands of Ru, Rh or Ir, and none confirms the model's growth from a chloride, or of a silicide or an aluminide. The model also missed our pass mark on published processes for Co, Cu, Ni, Pt, W and four nitrides, with no silicide or aluminide among them. They were listed beforehand, but the model was then changed after runs on closely related cycles, and a few weren't calculated. In rev-vdW-DF2 it grew the metal in 13 of 15 that did (7 if every adsorbate crowds every other, and 4 in RPBE), though two of those were only a Cu precursor's own decomposition. The count stayed at 13 until more of nitrogen's steps were added, which made it 14, but that came after these results had been seen, so the gain is no test. It grew the metal in just 2 of 12 more that had been set aside as poorer tests. It grew a conducting nitride in 2 of 10 that did, and only from 450 °C. Of 28 that gave an oxide, another nitride or nothing, it wrongly grew the conductor in 11 (4 with that crowding), and nothing in 14. With O₂ or O₃ as the only co-reactant, all 12 processes of Co, Cu, Ni and W really gave oxides, but it gave the metal in 7. It was off by a mean 122 K (23% of the absolute temperature; +89 K with its sign) in 11 lowest reported temperatures of growth, most of all on the nitrides, against 79 K for guessing their median. In 11 temperatures of decomposition, many only bounds and none on Cu or Ni, it was off by 264 K (51%; +264 K), or 135 K (26%; +84 K) with graphite, against 66 K. Those figures count as 650 °C the 2 that didn't grow below that, and the 7 that didn't decompose (1 with graphite)."], "members": [{"member": "NiAl(100)", "note": "Perhaps lower in rev-vdW-DF2, r²SCAN+rVV10, optB88-vdW and RPBE. With shared crowding, 423 K. Any metal from the precursor by itself grows at this compound face's rates, though it would soon cover the face, so such growth may be false. As the precursor lands, a ligand already lets go of much of its hold on the metal, so its binding includes that, and its first barriers aren't those of the whole molecule. Whether a search finds such a form is partly chance, and can make similar precursors' binding differ by over 2 eV. The precursor's carbon has no sink in the model's main runs, so any that stays shuts the face, and limits the growth by assumption. A lack of deposition by the precursor alone, or a window's upper end, is therefore no sign that it's stable. In the other limit, if its carbon can also become graphite with no barrier, which may be too easy, the precursor alone first goes on depositing at 450 °C in rev-vdW-DF2. Only bare C atoms and chains become graphite, so any other fragments can jam the face, and delay that by over 100 K. Near or below the simulated amounts of C*, DFT's layers rebuild the face or react, so their saturation is unsure, and a real face may go on reacting."}, {"member": "NiAl(110)", "note": "None up to 923 K in RPBE. Perhaps lower in r²SCAN+rVV10. The precursor's carbon has no sink in the model's main runs, so any that stays shuts the face, and limits the growth by assumption. A lack of deposition by the precursor alone, or a window's upper end, is therefore no sign that it's stable. In the other limit, if its carbon can also become graphite with no barrier, which may be too easy, the precursor alone first goes on depositing at 400 °C in rev-vdW-DF2. Only bare C atoms and chains become graphite, so any other fragments can jam the face, and delay that by over 100 K.", "rev-vdW-DF2": 423.0, "optB88-vdW": 473.0}, {"member": "Ni₂Al₃(10-11)", "note": "Perhaps lower in rev-vdW-DF2, r²SCAN+rVV10, optB88-vdW and RPBE. Any metal from the precursor by itself grows at this compound face's rates, though it would soon cover the face, so such growth may be false. The precursor's carbon has no sink in the model's main runs, so any that stays shuts the face, and limits the growth by assumption. A lack of deposition by the precursor alone, or a window's upper end, is therefore no sign that it's stable. Only bare C atoms and chains become graphite, so any other fragments can jam the face, and delay that by over 100 K."}]}, {"quantity": "the lowest temperature at which the precursor by itself goes on depositing if its carbon can also become graphite with no barrier, in K", "methods_and_checks": ["Our own mean-field simulations of thermal ALD on one face of the film, every 25 °C from 50 to 650 °C, with rate constants from plane-wave DFT: rev-vdW-DF2's structures and vibrations, and each functional's single points. Doses are 10 Pa of the precursor for 2 s and 100 Pa of each co-reactant for 10 s. optB88-vdW is close kin to rev-vdW-DF2, and RPBE has no dispersion, which can give a molecule a false barrier to landing. The model has only the film's own surface and buries free carbon only where a quantity says so, so it can miss the decomposition that ends a real window. It assumes that by-products never return, so that an uphill cycle can run, that a dose of Si or B limits itself, and that just one layer of a compound film can react in a cycle, and mixes freely. It also assumes that H and a co-reactant's own species don't crowd the precursor's, though in DFT's layers they do. Many windows rest on that, so a note gives rev-vdW-DF2's value with shared crowding where it differs. Each cycle has its own list of steps, whose choice can change a carbon-bearing precursor's growth hundreds of times, and decide whether there is any. A full layer can jam, since a step's products need their whole size in it, which can give a false lack of growth. Growth can be very sensitive to those sizes: making one residue 7% smaller cut one cycle's a hundredfold, and giving fragments that differ only in H their own sizes, in place of one, moved some onsets by over 200 K, in several functionals alike. Growth counts as the film's where it's near its composition, the precursor doesn't go on depositing with its residues, and no one foreign solid stays favoured, with over one atom a nm² of its foreign elements on the face, through all the doses (in unlimited growth, the precursor's) of the last cycle, or of most of the last ones where they swing. One usually is after some dose, so a real film may be impure. Growth doesn't count as self-limited where a longer dose of the precursor, or of a co-reactant with Al or Zn, was found to raise the deposit steeply, to several layers. All four functionals put every checked deposition from a halide, a carbonyl or RuO4 too far uphill, by about half of its enthalpy's mean size, so a lack of growth, or etching, may be false even where they agree. This model missed our pass mark against published processes (70% of each outcome right, and temperatures within 50 K, better than guessing their median and 75% in order). So did an earlier version, whose cases guided its changes. It ran at its own doses, on flat faces, and is fitted to no case, but wasn't built blind to any. Growth counted, self-limited or not, at any temperature that the paper tried, unless one foreign solid stayed favoured. The figures are rev-vdW-DF2's. Its new cases are too few for a pass. Of 6 processes that grew the metal, it grew it in 3, but all of those are just old cases with one more dose. In 6 that grew an oxide or a nitride, it grew no metal, but nothing else either. For 7 precursors, its temperatures of decomposition were a mean 219 K from the published ones (42% of the absolute temperature; +162 K with its sign), or 120 K (23%; +40 K) if their carbon can become graphite, against 85 K for guessing their median. Many of the published ones are only upper bounds, and one is disputed. On the old cases, which are no test of the changes, it grew the metal in 19 of the 24 that did (RPBE in 4, and rev-vdW-DF2 in 2 if every adsorbate crowds every other), and wrongly in 3 of the 11 that didn't. It was off by 78 K (16%; +58 K) in 18 lowest reported temperatures of growth, against 47 K for guessing, and by 267 K (50%; +255 K) in 8 of decomposition, or 126 K (24%; +37 K) with graphite, against 86 K. Temperatures outside 50 to 650 °C count as those ends, and without graphite 9 of the 15 precursors didn't decompose below 650 °C. Most of the processes that grew the metal burn the ligands of Ru, Rh or Ir, and none confirms the model's growth from a chloride, or of a silicide or an aluminide. The model also missed our pass mark on published processes for Co, Cu, Ni, Pt, W and four nitrides, with no silicide or aluminide among them. They were listed beforehand, but the model was then changed after runs on closely related cycles, and a few weren't calculated. In rev-vdW-DF2 it grew the metal in 13 of 15 that did (7 if every adsorbate crowds every other, and 4 in RPBE), though two of those were only a Cu precursor's own decomposition. The count stayed at 13 until more of nitrogen's steps were added, which made it 14, but that came after these results had been seen, so the gain is no test. It grew the metal in just 2 of 12 more that had been set aside as poorer tests. It grew a conducting nitride in 2 of 10 that did, and only from 450 °C. Of 28 that gave an oxide, another nitride or nothing, it wrongly grew the conductor in 11 (4 with that crowding), and nothing in 14. With O₂ or O₃ as the only co-reactant, all 12 processes of Co, Cu, Ni and W really gave oxides, but it gave the metal in 7. It was off by a mean 122 K (23% of the absolute temperature; +89 K with its sign) in 11 lowest reported temperatures of growth, most of all on the nitrides, against 79 K for guessing their median. In 11 temperatures of decomposition, many only bounds and none on Cu or Ni, it was off by 264 K (51%; +264 K), or 135 K (26%; +84 K) with graphite, against 66 K. Those figures count as 650 °C the 2 that didn't grow below that, and the 7 that didn't decompose (1 with graphite)."], "members": [{"member": "NiAl(100)", "note": "With shared crowding, 773 K. Any metal from the precursor by itself grows at this compound face's rates, though it would soon cover the face, so such growth may be false. As the precursor lands, a ligand already lets go of much of its hold on the metal, so its binding includes that, and its first barriers aren't those of the whole molecule. Whether a search finds such a form is partly chance, and can make similar precursors' binding differ by over 2 eV. The precursor's carbon has no sink in the model's main runs, so any that stays shuts the face, and limits the growth by assumption. A lack of deposition by the precursor alone, or a window's upper end, is therefore no sign that it's stable. In the other limit, if its carbon can also become graphite with no barrier, which may be too easy, the precursor alone first goes on depositing at 450 °C in rev-vdW-DF2. Only bare C atoms and chains become graphite, so any other fragments can jam the face, and delay that by over 100 K. Near or below the simulated amounts of C*, DFT's layers rebuild the face or react, so their saturation is unsure, and a real face may go on reacting.", "rev-vdW-DF2": 723.0, "r²SCAN+rVV10": 723.0, "optB88-vdW": 698.0, "RPBE": 698.0}, {"member": "NiAl(110)", "note": "No temperature can be given in RPBE. The precursor's carbon has no sink in the model's main runs, so any that stays shuts the face, and limits the growth by assumption. A lack of deposition by the precursor alone, or a window's upper end, is therefore no sign that it's stable. In the other limit, if its carbon can also become graphite with no barrier, which may be too easy, the precursor alone first goes on depositing at 400 °C in rev-vdW-DF2. Only bare C atoms and chains become graphite, so any other fragments can jam the face, and delay that by over 100 K.", "rev-vdW-DF2": 673.0, "r²SCAN+rVV10": 648.0, "optB88-vdW": 698.0}, {"member": "Ni₂Al₃(10-11)", "note": "With shared crowding, 798 K. Any metal from the precursor by itself grows at this compound face's rates, though it would soon cover the face, so such growth may be false. The precursor's carbon has no sink in the model's main runs, so any that stays shuts the face, and limits the growth by assumption. A lack of deposition by the precursor alone, or a window's upper end, is therefore no sign that it's stable. Only bare C atoms and chains become graphite, so any other fragments can jam the face, and delay that by over 100 K."}]}, {"quantity": "the width of the film's window of self-limited growth up to 400 °C, in K (25 for each temperature in it)", "methods_and_checks": ["Our own mean-field simulations of thermal ALD on one face of the film, every 25 °C from 50 to 650 °C, with rate constants from plane-wave DFT: rev-vdW-DF2's structures and vibrations, and each functional's single points. Doses are 10 Pa of the precursor for 2 s and 100 Pa of each co-reactant for 10 s. optB88-vdW is close kin to rev-vdW-DF2, and RPBE has no dispersion, which can give a molecule a false barrier to landing. The model has only the film's own surface and buries free carbon only where a quantity says so, so it can miss the decomposition that ends a real window. It assumes that by-products never return, so that an uphill cycle can run, that a dose of Si or B limits itself, and that just one layer of a compound film can react in a cycle, and mixes freely. It also assumes that H and a co-reactant's own species don't crowd the precursor's, though in DFT's layers they do. Many windows rest on that, so a note gives rev-vdW-DF2's value with shared crowding where it differs. Each cycle has its own list of steps, whose choice can change a carbon-bearing precursor's growth hundreds of times, and decide whether there is any. A full layer can jam, since a step's products need their whole size in it, which can give a false lack of growth. Growth can be very sensitive to those sizes: making one residue 7% smaller cut one cycle's a hundredfold, and giving fragments that differ only in H their own sizes, in place of one, moved some onsets by over 200 K, in several functionals alike. Growth counts as the film's where it's near its composition, the precursor doesn't go on depositing with its residues, and no one foreign solid stays favoured, with over one atom a nm² of its foreign elements on the face, through all the doses (in unlimited growth, the precursor's) of the last cycle, or of most of the last ones where they swing. One usually is after some dose, so a real film may be impure. Growth doesn't count as self-limited where a longer dose of the precursor, or of a co-reactant with Al or Zn, was found to raise the deposit steeply, to several layers. All four functionals put every checked deposition from a halide, a carbonyl or RuO4 too far uphill, by about half of its enthalpy's mean size, so a lack of growth, or etching, may be false even where they agree. This model missed our pass mark against published processes (70% of each outcome right, and temperatures within 50 K, better than guessing their median and 75% in order). So did an earlier version, whose cases guided its changes. It ran at its own doses, on flat faces, and is fitted to no case, but wasn't built blind to any. Growth counted, self-limited or not, at any temperature that the paper tried, unless one foreign solid stayed favoured. The figures are rev-vdW-DF2's. Its new cases are too few for a pass. Of 6 processes that grew the metal, it grew it in 3, but all of those are just old cases with one more dose. In 6 that grew an oxide or a nitride, it grew no metal, but nothing else either. For 7 precursors, its temperatures of decomposition were a mean 219 K from the published ones (42% of the absolute temperature; +162 K with its sign), or 120 K (23%; +40 K) if their carbon can become graphite, against 85 K for guessing their median. Many of the published ones are only upper bounds, and one is disputed. On the old cases, which are no test of the changes, it grew the metal in 19 of the 24 that did (RPBE in 4, and rev-vdW-DF2 in 2 if every adsorbate crowds every other), and wrongly in 3 of the 11 that didn't. It was off by 78 K (16%; +58 K) in 18 lowest reported temperatures of growth, against 47 K for guessing, and by 267 K (50%; +255 K) in 8 of decomposition, or 126 K (24%; +37 K) with graphite, against 86 K. Temperatures outside 50 to 650 °C count as those ends, and without graphite 9 of the 15 precursors didn't decompose below 650 °C. Most of the processes that grew the metal burn the ligands of Ru, Rh or Ir, and none confirms the model's growth from a chloride, or of a silicide or an aluminide. The model also missed our pass mark on published processes for Co, Cu, Ni, Pt, W and four nitrides, with no silicide or aluminide among them. They were listed beforehand, but the model was then changed after runs on closely related cycles, and a few weren't calculated. In rev-vdW-DF2 it grew the metal in 13 of 15 that did (7 if every adsorbate crowds every other, and 4 in RPBE), though two of those were only a Cu precursor's own decomposition. The count stayed at 13 until more of nitrogen's steps were added, which made it 14, but that came after these results had been seen, so the gain is no test. It grew the metal in just 2 of 12 more that had been set aside as poorer tests. It grew a conducting nitride in 2 of 10 that did, and only from 450 °C. Of 28 that gave an oxide, another nitride or nothing, it wrongly grew the conductor in 11 (4 with that crowding), and nothing in 14. With O₂ or O₃ as the only co-reactant, all 12 processes of Co, Cu, Ni and W really gave oxides, but it gave the metal in 7. It was off by a mean 122 K (23% of the absolute temperature; +89 K with its sign) in 11 lowest reported temperatures of growth, most of all on the nitrides, against 79 K for guessing their median. In 11 temperatures of decomposition, many only bounds and none on Cu or Ni, it was off by 264 K (51%; +264 K), or 135 K (26%; +84 K) with graphite, against 66 K. Those figures count as 650 °C the 2 that didn't grow below that, and the 7 that didn't decompose (1 with graphite)."], "members": [{"member": "NiAl(100)", "note": "Any metal from the precursor by itself grows at this compound face's rates, though it would soon cover the face, so such growth may be false. As the precursor lands, a ligand already lets go of much of its hold on the metal, so its binding includes that, and its first barriers aren't those of the whole molecule. Whether a search finds such a form is partly chance, and can make similar precursors' binding differ by over 2 eV. The precursor's carbon has no sink in the model's main runs, so any that stays shuts the face, and limits the growth by assumption. A lack of deposition by the precursor alone, or a window's upper end, is therefore no sign that it's stable. In the other limit, if its carbon can also become graphite with no barrier, which may be too easy, the precursor alone first goes on depositing at 450 °C in rev-vdW-DF2. Only bare C atoms and chains become graphite, so any other fragments can jam the face, and delay that by over 100 K. At 300 °C in optB88-vdW, where no growth is given, Ni starts to deposit within 200 more cycles, though perhaps not as the pure film. A functional was run so long at one temperature at most, so growth may start late at others too. In rev-vdW-DF2 at 350 to 375 °C a dose converts or removes nearly all of the main solid in the one layer within reach, so with a deeper reach it might go on. Near or below the simulated amounts of C*, DFT's layers rebuild the face or react, so their saturation is unsure, and a real face may go on reacting.", "rev-vdW-DF2": 0.0, "r²SCAN+rVV10": 0.0, "optB88-vdW": 0.0, "RPBE": 0.0}, {"member": "NiAl(110)", "note": "The precursor's carbon has no sink in the model's main runs, so any that stays shuts the face, and limits the growth by assumption. A lack of deposition by the precursor alone, or a window's upper end, is therefore no sign that it's stable. In the other limit, if its carbon can also become graphite with no barrier, which may be too easy, the precursor alone first goes on depositing at 400 °C in rev-vdW-DF2. Only bare C atoms and chains become graphite, so any other fragments can jam the face, and delay that by over 100 K.", "rev-vdW-DF2": 0.0, "r²SCAN+rVV10": 0.0, "optB88-vdW": 0.0, "RPBE": 0.0}, {"member": "Ni₂Al₃(10-11)", "note": "Any metal from the precursor by itself grows at this compound face's rates, though it would soon cover the face, so such growth may be false. The precursor's carbon has no sink in the model's main runs, so any that stays shuts the face, and limits the growth by assumption. A lack of deposition by the precursor alone, or a window's upper end, is therefore no sign that it's stable. Only bare C atoms and chains become graphite, so any other fragments can jam the face, and delay that by over 100 K.", "rev-vdW-DF2": 0.0, "r²SCAN+rVV10": 0.0, "optB88-vdW": 0.0, "RPBE": 0.0}], "agreement": {"margin": 25.0, "all methods but RPBE": {"on_each_member's_sign": {"agree": 0, "disagree": 0, "too_close_to_tell": 3}, "on_each_pair's_order": {"agree": 0, "disagree": 0, "too_close_to_tell": 3}}, "all methods": {"on_each_member's_sign": {"agree": 0, "disagree": 0, "too_close_to_tell": 3}, "on_each_pair's_order": {"agree": 0, "disagree": 0, "too_close_to_tell": 3}}, "r²SCAN+rVV10 against rev-vdW-DF2": {"on_each_member's_sign": {"agree": 0, "disagree": 0, "too_close_to_tell": 3}, "on_each_pair's_order": {"agree": 0, "disagree": 0, "too_close_to_tell": 3}, "mean_difference": 0.0, "mean_absolute_difference_as_percent_of_the_mean_size": null, "mean_absolute_difference_in_changes_between_members_as_percent_of_their_mean_size": null}, "optB88-vdW against rev-vdW-DF2": {"on_each_member's_sign": {"agree": 0, "disagree": 0, "too_close_to_tell": 3}, "on_each_pair's_order": {"agree": 0, "disagree": 0, "too_close_to_tell": 3}, "mean_difference": 0.0, "mean_absolute_difference_as_percent_of_the_mean_size": null, "mean_absolute_difference_in_changes_between_members_as_percent_of_their_mean_size": null}, "RPBE against rev-vdW-DF2": {"on_each_member's_sign": {"agree": 0, "disagree": 0, "too_close_to_tell": 3}, "on_each_pair's_order": {"agree": 0, "disagree": 0, "too_close_to_tell": 3}, "mean_difference": 0.0, "mean_absolute_difference_as_percent_of_the_mean_size": null, "mean_absolute_difference_in_changes_between_members_as_percent_of_their_mean_size": null}}}]}